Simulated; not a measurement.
{"material": "R-3m Sb₂Te₃(0001) on Pbca ZnAs(001)", "family": "junctions of semiconductors and insulators", "design": {"substrate": "ZnAs", "film": "Sb2Te3", "fit": 1}, "method": "One abrupt interface between two stoichiometric slabs in vacuum, at 0 K, with the film strained to the substrate. Indices are on the axes of each space group's standard setting. Each crystal was relaxed beforehand in r²SCAN+rVV10 in VASP. The learned potential PET-MAD ranked its faces and endings, and with D3 chose the arrangement, and but for magnetic metals and some other magnets set the film's thinning and inner displacements and each slab's far face, which DFT holds as they are. r²SCAN+rVV10 in our DFT code (PAW, 480 eV, dipole correction) relaxed up to 6 Å on each side of the interface, and the same atoms of each slab alone, for up to three pairs of endings. The values are those of the pair with the highest work of separation less the cost of its two cuts, which is the potential's less what the bare slabs gain in DFT. Band edges are those of the unstrained bulk crystals in HSE06, plus any spin–orbit shift, lined up by the atoms' potentials in each slab's middle, and followed to the interface along any field there. The spin–orbit shifts of Sb₂Te₃ are HSE06's own, on that build. They're how far the whole zone's edges move, against the mean potential, when the coupling is turned on. The spin–orbit shifts of ZnAs are from r²SCAN in VASP.", "check_against_measurements": {"summary": "The valence offsets were compared with published measurements on 103 pairs, whatever face was measured, and the conduction offsets on 40, many of them derived from measured gaps. They were 0.91 and 0.93 eV off (root mean square). Half of the valence offsets were within 0.38 eV, but 19 missed by over 1 eV, and the worst by 3.9 eV. Sorted afterwards, those with a face that is said to be made neutral by a partly filled plane, or with a warning of a field, did no better than predicting no change, and those with a gap of over 6 eV were about 1.2 eV off. The work and the dipole are unchecked. About a fifth of the library was added after this comparison: most of its magnets, ordered alloys and semimetals, every crystal of over 24 atoms, and those with Pr, Nd or a noble gas.", "properties": {"valence offset": {"bar": "missed, with a mean error in a change of 0.92 eV, against a bar of 0.35 and 1.76 for predicting no change", "least_change_taken_as_resolved": "0.95 eV"}, "conduction offset": {"bar": "missed, with a mean error in a change of 0.70 eV, against a bar of 0.35 and 1.42 for predicting no change", "least_change_taken_as_resolved": "0.95 eV"}}}, "known_limit": "Our DFT code often warns that a k-mesh, which is shifted off Γ, lacks the crystal's symmetry. For 107 bulk crystals with that warning, the HSE06 gaps were within 0.1 eV of VASP's. Its effect on the slabs is untested.", "warnings": ["Nothing tests how far the two crystals would react in time, or whether this interface could be grown. Other faces, endings or oxygen contents can give very different values."], "caution": "Some of these results are doubtful; see the notes after them.", "substrate": {"formula": "ZnAs", "space_group": "Pbca", "lattice_lengths_A": [5.661, 7.215, 7.531], "face": "(001)", "cells_in_the_ending": 1, "outer_planes_before_relaxing": "Zn₂As₂, Zn₂As₂ at 1.9 Å", "on_the_relaxed_bare_face": "each element's outermost atom lies at a depth of 0.0 Å for As and 0.6 Å for Zn", "hse06_gap_eV": 0.91, "r2scan_rvv10_gap_without_spin_orbit_coupling_eV": 0.78, "spin_orbit_coupling_included": true, "bare_ionisation_energy_eV": 4.86, "bare_electron_affinity_eV": 3.95}, "film": {"formula": "Sb2Te3", "space_group": "R-3m", "lattice_lengths_A": [4.282, 4.282, 31.137], "face": "(0001)", "cells_in_the_ending": 1, "outer_planes_before_relaxing": "Te, Sb at 1.7 Å", "on_the_relaxed_bare_face": "each element's outermost atom lies at a depth of 0.0 Å for Te and 1.7 Å for Sb", "note": "The lattice lengths are the unstrained crystal's, and the bare levels the strained film's.", "hse06_gap_eV": null, "r2scan_rvv10_gap_without_spin_orbit_coupling_eV": 0.32, "spin_orbit_coupling_included": true, "bare_ionisation_energy_eV": null, "bare_electron_affinity_eV": null}, "fit": "8 cells of Sb₂Te₃(0001) on 3 of ZnAs(001), with [10-10] along [010], in 122.5 Å² and 264 atoms; the film is strained by −0.9% and −2.7% in the plane and +1.9% along its normal", "values": {"valence_offset_eV": null, "conduction_offset_eV": null, "work_of_separation_J_per_m2": 0.34, "shortest_distance_across_A": 2.9, "interface_dipole_eV": -0.36, "alignment": null}, "standard_errors": {}, "definitions": {"valence_offset_eV": "The film's valence edge less the substrate's.", "conduction_offset_eV": "The film's conduction edge less the substrate's.", "work_of_separation_J_per_m2": "The energy to part the interface into two relaxed slabs, with the film still strained.", "shortest_distance_across_A": "The shortest distance between an atom of the substrate and one of the film.", "interface_dipole_eV": "How far joining raises the film's levels against the substrate's, from where a common vacuum level puts them."}, "search": ["the learned potential PET-MAD, with D3's dispersion, relaxed 32 placings, and has a work of separation of 0.38 J/m² for this one", "ZnAs ends, before relaxing and in one cell of its face, in Zn₂As₂, Zn₂As₂ at 1.9 Å", "Sb₂Te₃ ends, before relaxing and in one cell of its face, in Te, Sb at 1.7 Å"], "other_endings": [], "bonding": "shortest distance across 2.90 Å (Te–Zn, the film's atom first); contacts within 1.17 times their covalent radii and 0.7 Å of both atoms' shortest: Te–Zn 3.3 per nm² at 2.90–2.94 Å", "structure": {"cell_A": [[0.0, 7.215, 0.0], [-16.983, 0.0, 0.0], [0.0, 0.0, 67.2]], "symbols": "Zn Zn As As As As Zn Zn Zn Zn As As As As Zn Zn Zn Zn As As As As Zn Zn Zn Zn As As As As Zn Zn Zn Zn As As As As Zn Zn Zn Zn As As As As Zn Zn Zn Zn As As As As Zn Zn Zn Zn As As As As Zn Zn Zn Zn As As As As Zn Zn Zn Zn As As As As Zn Zn Zn Zn As As As As Zn Zn Zn Zn As As As As Zn Zn Zn Zn As As As As Zn Zn Zn Zn As As As As Zn Zn Zn Zn As As As As Zn Zn Zn Zn As As As As Zn Zn Zn Zn As As As As Zn Zn Zn Zn As As As As Zn Zn Te Sb Te Sb Te Te Sb Te Sb Te Te Sb Te Sb Te Te Sb Te Sb Te Te Sb Te Sb Te Te Sb Te Sb Te Te Sb Te Sb Te Te Sb Te Sb Te Te Sb Te Sb Te Te Sb Te Sb Te Te Sb Te Sb Te Te Sb Te Sb Te Te Sb Te Sb Te Te Sb Te Sb Te Te Sb Te Sb Te Te Sb Te Sb Te Te Sb Te Sb Te Te Sb Te Sb Te Te Sb Te Sb Te Te Sb Te Sb Te Te Sb Te Sb Te Te Sb Te Sb Te Te Sb Te Sb Te Te Sb Te Sb Te", "substrate_atoms": 144, "positions_from_the_learned_potential_A": [[-8.43, 6.19, 8.21], [-11.39, 2.58, 8.22], [-7.72, 4.0, 7.66], [-6.43, 0.39, 7.67], [-9.24, 3.06, 9.32], [-10.58, 6.67, 9.33], [-8.02, 1.01, 9.63], [-6.15, 4.62, 9.63], [-11.05, 0.87, 11.3], [-8.77, 4.47, 11.31], [-6.46, 3.09, 11.57], [-7.69, 6.69, 11.57], [-10.54, 4.14, 13.08], [-9.27, 0.53, 13.08], [-5.88, 6.38, 13.32], [-8.27, 2.77, 13.32], [-8.71, 6.38, 15.08], [-11.1, 2.77, 15.08], [-7.71, 4.14, 15.32], [-6.44, 0.53, 15.32], [-9.27, 3.07, 16.85], [-10.54, 6.68, 16.85], [-8.27, 0.84, 17.09], [-5.88, 4.44, 17.09], [-11.1, 0.84, 18.84], [-8.71, 4.44, 18.84], [-6.44, 3.07, 19.08], [-7.71, 6.68, 19.08], [-10.54, 4.14, 20.61], [-9.27, 0.53, 20.61], [-5.88, 6.38, 20.85], [-8.27, 2.77, 20.85], [-8.71, 6.38, 22.61], [-11.1, 2.77, 22.61], [-7.71, 4.14, 22.85], [-6.44, 0.53, 22.85], [-9.27, 3.08, 24.36], [-10.54, 6.68, 24.36], [-8.25, 0.85, 24.66], [-5.9, 4.46, 24.63], [-11.06, 0.92, 26.3], [-8.76, 4.53, 26.3], [-6.46, 3.09, 26.64], [-7.76, 6.71, 26.7], [-10.41, 4.2, 28.11], [-9.41, 0.59, 28.11], [-5.66, 6.31, 27.95], [-8.35, 2.74, 28.32], [-2.77, 6.19, 8.21], [-5.73, 2.58, 8.22], [-2.06, 4.0, 7.66], [-0.77, 0.39, 7.67], [-3.58, 3.06, 9.32], [-4.92, 6.67, 9.33], [-2.36, 1.01, 9.63], [-0.49, 4.62, 9.63], [-5.39, 0.87, 11.3], [-3.11, 4.47, 11.31], [-0.8, 3.09, 11.57], [-2.03, 6.69, 11.57], [-4.88, 4.14, 13.08], [-3.61, 0.53, 13.08], [-0.22, 6.38, 13.32], [-2.61, 2.77, 13.32], [-3.05, 6.38, 15.08], [-5.44, 2.77, 15.08], [-2.05, 4.14, 15.32], [-0.78, 0.53, 15.32], [-3.61, 3.07, 16.85], [-4.88, 6.68, 16.85], [-2.61, 0.84, 17.09], [-0.22, 4.44, 17.09], [-5.44, 0.84, 18.84], [-3.05, 4.44, 18.84], [-0.78, 3.07, 19.08], [-2.05, 6.68, 19.08], [-4.88, 4.14, 20.61], [-3.61, 0.53, 20.61], [-0.22, 6.38, 20.85], [-2.61, 2.77, 20.85], [-3.05, 6.38, 22.61], [-5.44, 2.77, 22.61], [-2.05, 4.14, 22.85], [-0.78, 0.53, 22.85], [-3.62, 3.09, 24.37], [-4.88, 6.69, 24.36], [-2.59, 0.86, 24.63], [-0.24, 4.47, 24.63], [-5.31, 0.99, 26.25], [-3.17, 4.54, 26.33], [-0.79, 3.07, 26.62], [-2.04, 6.67, 26.62], [-4.86, 4.08, 28.16], [-3.64, 0.53, 28.08], [-0.08, 6.36, 28.15], [-2.75, 2.75, 28.15], [-14.09, 6.19, 8.21], [-0.07, 2.58, 8.22], [-13.38, 4.0, 7.66], [-12.09, 0.39, 7.67], [-14.9, 3.06, 9.32], [-16.24, 6.67, 9.33], [-13.68, 1.01, 9.63], [-11.81, 4.62, 9.63], [-16.71, 0.87, 11.3], [-14.43, 4.47, 11.31], [-12.12, 3.09, 11.57], [-13.36, 6.69, 11.57], [-16.21, 4.14, 13.08], [-14.93, 0.53, 13.08], [-11.54, 6.38, 13.32], [-13.93, 2.77, 13.32], [-14.37, 6.38, 15.08], [-16.76, 2.77, 15.08], [-13.38, 4.14, 15.32], [-12.1, 0.53, 15.32], [-14.93, 3.07, 16.85], [-16.21, 6.68, 16.85], [-13.93, 0.84, 17.09], [-11.54, 4.44, 17.09], [-16.76, 0.84, 18.84], [-14.37, 4.44, 18.84], [-12.1, 3.07, 19.08], [-13.38, 6.68, 19.08], [-16.21, 4.14, 20.61], [-14.93, 0.53, 20.61], [-11.54, 6.38, 20.85], [-13.93, 2.77, 20.85], [-14.37, 6.38, 22.61], [-16.76, 2.77, 22.61], [-13.38, 4.14, 22.85], [-12.1, 0.53, 22.85], [-14.93, 3.08, 24.36], [-16.2, 6.69, 24.36], [-13.91, 0.86, 24.63], [-11.56, 4.46, 24.66], [-16.64, 0.93, 26.32], [-14.51, 4.6, 26.26], [-12.05, 3.1, 26.7], [-13.35, 6.69, 26.64], [-16.17, 4.13, 28.08], [-14.95, 0.47, 28.16], [-11.46, 6.35, 28.32], [-14.16, 2.7, 27.95], [-4.59, 3.96, 59.54], [-6.71, 5.15, 57.81], [-4.59, 6.34, 55.81], [-6.72, 0.3, 53.8], [-6.72, 5.1, 52.07], [-4.59, 6.34, 48.98], [-4.59, 3.93, 47.25], [-6.72, 5.12, 45.24], [-4.59, 6.32, 43.22], [-6.72, 0.29, 41.49], [-6.72, 5.14, 38.4], [-4.59, 6.33, 36.67], [-4.55, 3.9, 34.71], [-6.76, 5.05, 32.68], [-4.72, 6.27, 30.96], [-8.83, 3.96, 59.54], [-10.96, 5.15, 57.81], [-8.84, 6.34, 55.81], [-10.96, 0.3, 53.8], [-10.96, 5.1, 52.07], [-8.84, 6.34, 48.98], [-8.84, 3.93, 47.25], [-10.96, 5.12, 45.24], [-8.84, 6.32, 43.22], [-10.96, 0.29, 41.49], [-10.96, 5.14, 38.4], [-8.84, 6.33, 36.67], [-8.85, 3.87, 34.72], [-10.93, 5.09, 32.59], [-8.75, 6.24, 30.92], [-6.71, 0.36, 59.54], [-8.83, 1.55, 57.81], [-6.72, 2.73, 55.81], [-8.84, 3.91, 53.8], [-8.84, 1.49, 52.07], [-6.72, 2.74, 48.98], [-6.72, 0.32, 47.25], [-8.84, 1.51, 45.24], [-6.72, 2.71, 43.22], [-8.84, 3.9, 41.49], [-8.84, 1.53, 38.4], [-6.72, 2.72, 36.67], [-6.7, 0.28, 34.6], [-8.86, 1.48, 32.59], [-6.88, 2.7, 30.76], [-13.08, 3.96, 59.54], [-15.2, 5.15, 57.81], [-13.08, 6.34, 55.81], [-15.21, 0.3, 53.8], [-15.21, 5.1, 52.07], [-13.09, 6.34, 48.98], [-13.09, 3.93, 47.25], [-15.21, 5.12, 45.24], [-13.08, 6.32, 43.22], [-15.21, 0.29, 41.49], [-15.21, 5.14, 38.4], [-13.09, 6.33, 36.67], [-13.1, 3.89, 34.6], [-15.18, 5.05, 32.64], [-12.92, 6.3, 30.77], [-10.96, 0.36, 59.54], [-13.08, 1.55, 57.81], [-10.96, 2.73, 55.81], [-13.08, 3.91, 53.8], [-13.09, 1.49, 52.07], [-10.96, 2.74, 48.98], [-10.96, 0.32, 47.25], [-13.09, 1.51, 45.24], [-10.96, 2.71, 43.22], [-13.09, 3.9, 41.49], [-13.09, 1.53, 38.4], [-10.96, 2.72, 36.67], [-10.95, 0.26, 34.72], [-13.04, 1.44, 32.68], [-11.04, 2.63, 30.92], [-0.34, 3.96, 59.54], [-2.47, 5.15, 57.81], [-0.35, 6.34, 55.81], [-2.47, 0.3, 53.8], [-2.47, 5.1, 52.07], [-0.35, 6.34, 48.98], [-0.35, 3.93, 47.25], [-2.47, 5.12, 45.24], [-0.35, 6.32, 43.22], [-2.47, 0.29, 41.49], [-2.47, 5.14, 38.4], [-0.35, 6.33, 36.67], [-0.31, 3.96, 34.57], [-2.52, 5.07, 32.66], [-0.41, 6.31, 30.92], [-15.2, 0.36, 59.54], [-0.34, 1.55, 57.81], [-15.21, 2.73, 55.81], [-0.35, 3.91, 53.8], [-0.35, 1.49, 52.07], [-15.21, 2.74, 48.98], [-15.21, 0.32, 47.25], [-0.35, 1.51, 45.24], [-15.21, 2.71, 43.22], [-0.35, 3.9, 41.49], [-0.35, 1.53, 38.4], [-15.21, 2.72, 36.67], [-15.25, 0.3, 34.71], [-0.29, 1.46, 32.66], [-15.08, 2.67, 30.97], [-2.47, 0.36, 59.54], [-4.59, 1.55, 57.81], [-2.47, 2.73, 55.81], [-4.59, 3.91, 53.8], [-4.59, 1.49, 52.07], [-2.47, 2.74, 48.98], [-2.47, 0.32, 47.25], [-4.59, 1.51, 45.24], [-2.47, 2.71, 43.22], [-4.59, 3.9, 41.49], [-4.59, 1.53, 38.4], [-2.47, 2.72, 36.67], [-2.5, 0.35, 34.57], [-4.62, 1.45, 32.64], [-2.41, 2.7, 30.92]], "relaxed_positions_A": [[-8.43, 6.19, 8.21], [-11.39, 2.58, 8.22], [-7.72, 4.0, 7.66], [-6.43, 0.39, 7.67], [-9.24, 3.06, 9.32], [-10.58, 6.67, 9.33], [-8.02, 1.01, 9.63], [-6.15, 4.62, 9.63], [-11.05, 0.87, 11.3], [-8.77, 4.47, 11.31], [-6.46, 3.09, 11.57], [-7.69, 6.69, 11.57], [-10.54, 4.14, 13.08], [-9.27, 0.53, 13.08], [-5.88, 6.38, 13.32], [-8.27, 2.77, 13.32], [-8.71, 6.38, 15.08], [-11.1, 2.77, 15.08], [-7.71, 4.14, 15.32], [-6.44, 0.53, 15.32], [-9.27, 3.07, 16.85], [-10.54, 6.68, 16.85], [-8.27, 0.84, 17.09], [-5.88, 4.44, 17.09], [-11.1, 0.84, 18.84], [-8.71, 4.44, 18.84], [-6.44, 3.07, 19.08], [-7.71, 6.68, 19.08], [-10.54, 4.14, 20.61], [-9.27, 0.53, 20.61], [-5.88, 6.38, 20.85], [-8.27, 2.77, 20.85], [-8.71, 6.38, 22.61], [-11.1, 2.77, 22.61], [-7.71, 4.14, 22.85], [-6.44, 0.53, 22.85], [-9.27, 3.06, 24.36], [-10.55, 6.67, 24.36], [-8.24, 0.84, 24.65], [-5.92, 4.45, 24.63], [-11.0, 0.93, 26.3], [-8.81, 4.53, 26.3], [-6.44, 3.09, 26.64], [-7.78, 6.71, 26.67], [-10.42, 4.15, 28.14], [-9.39, 0.55, 28.14], [-5.65, 6.27, 27.79], [-8.36, 2.71, 28.22], [-2.77, 6.19, 8.21], [-5.73, 2.58, 8.22], [-2.06, 4.0, 7.66], [-0.77, 0.39, 7.67], [-3.58, 3.06, 9.32], [-4.92, 6.67, 9.33], [-2.36, 1.01, 9.63], [-0.49, 4.62, 9.63], [-5.39, 0.87, 11.3], [-3.11, 4.47, 11.31], [-0.8, 3.09, 11.57], [-2.03, 6.69, 11.57], [-4.88, 4.14, 13.08], [-3.61, 0.53, 13.08], [-0.22, 6.38, 13.32], [-2.61, 2.77, 13.32], [-3.05, 6.38, 15.08], [-5.44, 2.77, 15.08], [-2.05, 4.14, 15.32], [-0.78, 0.53, 15.32], [-3.61, 3.07, 16.85], [-4.88, 6.68, 16.85], [-2.61, 0.84, 17.09], [-0.22, 4.44, 17.09], [-5.44, 0.84, 18.84], [-3.05, 4.44, 18.84], [-0.78, 3.07, 19.08], [-2.05, 6.68, 19.08], [-4.88, 4.14, 20.61], [-3.61, 0.53, 20.61], [-0.22, 6.38, 20.85], [-2.61, 2.77, 20.85], [-3.05, 6.38, 22.61], [-5.44, 2.77, 22.61], [-2.05, 4.14, 22.85], [-0.78, 0.53, 22.85], [-3.61, 3.07, 24.37], [-4.88, 6.67, 24.36], [-2.57, 0.84, 24.63], [-0.26, 4.45, 24.63], [-5.23, 1.03, 26.26], [-3.19, 4.55, 26.32], [-0.78, 3.07, 26.61], [-2.05, 6.68, 26.61], [-4.87, 4.08, 28.21], [-3.62, 0.47, 28.14], [-0.04, 6.3, 28.04], [-2.79, 2.7, 28.04], [-14.09, 6.19, 8.21], [-0.07, 2.58, 8.22], [-13.38, 4.0, 7.66], [-12.09, 0.39, 7.67], [-14.9, 3.06, 9.32], [-16.24, 6.67, 9.33], [-13.68, 1.01, 9.63], [-11.81, 4.62, 9.63], [-16.71, 0.87, 11.3], [-14.43, 4.47, 11.31], [-12.12, 3.09, 11.57], [-13.36, 6.69, 11.57], [-16.21, 4.14, 13.08], [-14.93, 0.53, 13.08], [-11.54, 6.38, 13.32], [-13.93, 2.77, 13.32], [-14.37, 6.38, 15.08], [-16.76, 2.77, 15.08], [-13.38, 4.14, 15.32], [-12.1, 0.53, 15.32], [-14.93, 3.07, 16.85], [-16.21, 6.68, 16.85], [-13.93, 0.84, 17.09], [-11.54, 4.44, 17.09], [-16.76, 0.84, 18.84], [-14.37, 4.44, 18.84], [-12.1, 3.07, 19.08], [-13.38, 6.68, 19.08], [-16.21, 4.14, 20.61], [-14.93, 0.53, 20.61], [-11.54, 6.38, 20.85], [-13.93, 2.77, 20.85], [-14.37, 6.38, 22.61], [-16.76, 2.77, 22.61], [-13.38, 4.14, 22.85], [-12.1, 0.53, 22.85], [-14.93, 3.07, 24.36], [-16.2, 6.68, 24.37], [-13.9, 0.84, 24.64], [-11.57, 4.45, 24.65], [-16.62, 0.94, 26.32], [-14.58, 4.64, 26.26], [-12.03, 3.1, 26.67], [-13.38, 6.7, 26.64], [-16.19, 4.08, 28.14], [-14.94, 0.47, 28.21], [-11.45, 6.31, 28.22], [-14.17, 2.67, 27.79], [-4.59, 3.95, 59.57], [-6.71, 5.14, 57.84], [-4.59, 6.32, 55.83], [-6.72, 0.29, 53.83], [-6.72, 5.09, 52.1], [-4.59, 6.33, 49.01], [-4.59, 3.91, 47.28], [-6.72, 5.11, 45.27], [-4.59, 6.3, 43.25], [-6.72, 0.28, 41.52], [-6.72, 5.13, 38.43], [-4.59, 6.32, 36.7], [-4.55, 3.88, 34.75], [-6.77, 5.01, 32.72], [-4.7, 6.22, 31.02], [-8.83, 3.95, 59.57], [-10.96, 5.14, 57.84], [-8.84, 6.32, 55.83], [-10.96, 0.29, 53.83], [-10.96, 5.09, 52.1], [-8.84, 6.33, 49.01], [-8.84, 3.91, 47.28], [-10.96, 5.11, 45.27], [-8.84, 6.3, 43.25], [-10.96, 0.28, 41.52], [-10.96, 5.13, 38.43], [-8.84, 6.32, 36.7], [-8.86, 3.84, 34.75], [-10.95, 5.05, 32.54], [-8.73, 6.19, 30.91], [-6.71, 0.34, 59.57], [-8.83, 1.53, 57.84], [-6.71, 2.72, 55.83], [-8.84, 3.9, 53.83], [-8.84, 1.48, 52.1], [-6.72, 2.72, 49.01], [-6.72, 0.31, 47.28], [-8.84, 1.5, 45.27], [-6.72, 2.7, 43.25], [-8.84, 3.89, 41.52], [-8.84, 1.52, 38.43], [-6.72, 2.71, 36.7], [-6.71, 0.26, 34.62], [-8.85, 1.44, 32.54], [-6.86, 2.66, 30.74], [-13.08, 3.95, 59.57], [-15.2, 5.14, 57.84], [-13.08, 6.32, 55.83], [-15.21, 0.29, 53.83], [-15.21, 5.09, 52.1], [-13.08, 6.33, 49.01], [-13.08, 3.91, 47.28], [-15.21, 5.11, 45.27], [-13.08, 6.3, 43.25], [-15.21, 0.28, 41.52], [-15.21, 5.13, 38.43], [-13.08, 6.32, 36.7], [-13.09, 3.87, 34.62], [-15.19, 5.01, 32.67], [-12.94, 6.26, 30.74], [-10.96, 0.34, 59.57], [-13.08, 1.53, 57.84], [-10.96, 2.72, 55.83], [-13.08, 3.9, 53.83], [-13.08, 1.48, 52.1], [-10.96, 2.72, 49.01], [-10.96, 0.31, 47.28], [-13.08, 1.5, 45.27], [-10.96, 2.7, 43.25], [-13.08, 3.89, 41.52], [-13.08, 1.52, 38.43], [-10.96, 2.71, 36.7], [-10.94, 0.23, 34.75], [-13.03, 1.4, 32.73], [-11.07, 2.58, 30.91], [-0.34, 3.95, 59.57], [-2.47, 5.14, 57.84], [-0.35, 6.32, 55.83], [-2.47, 0.29, 53.83], [-2.47, 5.09, 52.1], [-0.35, 6.33, 49.01], [-0.35, 3.91, 47.28], [-2.47, 5.11, 45.27], [-0.35, 6.3, 43.25], [-2.47, 0.28, 41.52], [-2.47, 5.13, 38.43], [-0.35, 6.32, 36.7], [-0.3, 3.92, 34.6], [-2.51, 5.05, 32.67], [-0.41, 6.27, 30.91], [-15.2, 0.34, 59.57], [-0.34, 1.53, 57.84], [-15.21, 2.72, 55.83], [-0.35, 3.9, 53.83], [-0.35, 1.48, 52.1], [-15.21, 2.72, 49.01], [-15.21, 0.31, 47.28], [-0.35, 1.5, 45.27], [-15.21, 2.7, 43.25], [-0.35, 3.89, 41.52], [-0.35, 1.52, 38.43], [-15.21, 2.71, 36.7], [-15.25, 0.27, 34.75], [-0.31, 1.44, 32.67], [-15.1, 2.62, 31.02], [-2.47, 0.34, 59.57], [-4.59, 1.53, 57.84], [-2.47, 2.72, 55.83], [-4.59, 3.9, 53.83], [-4.59, 1.48, 52.1], [-2.47, 2.72, 49.01], [-2.47, 0.31, 47.28], [-4.59, 1.5, 45.27], [-2.47, 2.7, 43.25], [-4.59, 3.89, 41.52], [-4.59, 1.52, 38.43], [-2.47, 2.71, 36.7], [-2.51, 0.32, 34.6], [-4.61, 1.41, 32.67], [-2.41, 2.67, 30.91]], "largest_force_eV_per_A": 0.016}, "notes_on_the_results": {"warnings": ["Over the whole zone, and with spin–orbit coupling, HSE06 leaves Sb₂Te₃ next to no gap, so it has no band edges to line up.", "The comparison with measurements had no search of the whole zone, and took every spin–orbit shift from r²SCAN, so it doesn't test how the edges of ZnAs are found here."], "why_null": "Values of hse06_gap_eV, bare_ionisation_energy_eV, bare_electron_affinity_eV, valence_offset_eV, conduction_offset_eV and alignment that aren't known to be sound are left out."}, "run_times": ["structure search with the learned potential PET-MAD and D3 (264 atoms): 504 s on 16 vCPUs (AMD EPYC).", "r²SCAN+rVV10 potentials and edges of a bulk crystal in our DFT code, 2 runs (5 to 16 atoms): 5 to 7 s each on 16 vCPUs (AMD EPYC).", "HSE06 band edges of a bulk crystal in our DFT code, 2 runs (5 to 16 atoms): 10 to 13 s each on 16 vCPUs (AMD EPYC).", "r²SCAN+rVV10 relaxation of a slab in our DFT code (264 atoms): 1,150 s on 60 vCPUs (Intel Xeon).", "r²SCAN+rVV10 single point of a slab in our DFT code (264 atoms): 617 s on 60 vCPUs (Intel Xeon).", "r²SCAN+rVV10 relaxation of a slab in our DFT code, 2 runs (120 to 144 atoms): 99 to 194 s each on 16 vCPUs (AMD EPYC).", "r²SCAN+rVV10 single point of a slab in our DFT code, 2 runs (120 to 144 atoms): 291 to 300 s each on 16 vCPUs (AMD EPYC).", "r²SCAN+rVV10 relaxation of a slab in our DFT code, with no result as it stopped with an error, 2 runs: 301 to 325 s each on 16 vCPUs (AMD EPYC).", "HSE06 band edges of ZnAs, at listed points and over the zone, in our DFT code (16 atoms): 15 s on 16 vCPUs (AMD EPYC).", "HSE06 band edges of Sb₂Te₃, at listed points and over the zone, in our DFT code (5 atoms): 10 s on 16 vCPUs (AMD EPYC).", "HSE06 band edges of Sb₂Te₃ over the zone, without and with spin–orbit coupling, each started from r²SCAN, in our DFT code (5 atoms): 398 s on 16 vCPUs (Intel Xeon)."]}